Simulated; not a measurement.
{"series": "Reactions with Si2H6 in the gas: addition, by its Si–SiH3, at a precursor's O", "what_changes": "the precursor, which may be a fragment of one or the product of its earlier exchanges, and may never have been made", "about": "These values are gathered from the members' own records, and the series may have further members that aren't given here. A pair of members is compared in the methods that have both. The methods disagree on it if two put it in opposite orders, each by more than any stated margin, and it's otherwise too close to tell if one is within that margin. Signs are counted likewise. A percentage is null where the mean size is within the margin. Agreement between methods doesn't show that they're right.", "quantities": [{"quantity": "the reaction's enthalpy at 298 K, in kJ/mol", "methods_and_checks": ["Single points in def2-TZVPD in PySCF, on ωB97X-D3(BJ) structures (or in a few cases ωB97X-V's) that the learned potential OrbMol-v2 proposed, with harmonic thermal terms. Each is one reaction of free molecules in the gas, which was listed by rule, and the pair may react faster in another way. Against measurements on small molecules, ωB97M-V missed three of our five marks. Its reaction enthalpies are off by 7 kJ/mol on average (8%) in 27 cases with no transition metal, which passed, and by 20 (24%) in 14 with one, which missed. Its 16 rates of abstraction are off threefold on average, which passed. Its 12 other rates are off twentyfold, and their changes between like cases by 106%, which missed. The worst are its only two of transition metals: Ti(NMe2)4 with NH3 is ten million times too slow, for no known reason, and Fe(CO)4 with H2, which changes spin, 20,000 times too fast. Its 20 activation energies are off by 7 kJ/mol (42%), which missed. In that order CCSD(T), which lacks that Ti case, is off by 6%, 16%, elevenfold, eightfold and 21%. Four more cases have no calculated rate. Nearly all the rates are of silanes and germanes, and none is of Mo, W, Ru, Rh or Ir, nor of an exchange between centres, a silylation, an addition to an oxo or a transfer of O."], "members": [{"member": "MoO2(acac)2 + Si2H6 → MoO(SiH3O)(SiH3)(acac)2 (acac is acetylacetonate, C5H7O2)", "note": "Its own record has doubts.", "ωB97M-V": -59.0, "PW6B95-D3(BJ)": -47.4, "PBE0-D3(BJ)": -29.9, "r²SCAN-D4": -21.3}, {"member": "MoO2Br2 + Si2H6 → MoO(SiH3O)(SiH3)Br2", "note": "Its own record has doubts.", "ωB97M-V": -76.6, "PW6B95-D3(BJ)": -69.1, "PBE0-D3(BJ)": -60.9, "r²SCAN-D4": -44.4}, {"member": "MoO2Cl2 + Si2H6 → MoO(SiH3O)(SiH3)Cl2", "note": "Its own record has doubts.", "ωB97M-V": -70.7, "PW6B95-D3(BJ)": -62.5, "PBE0-D3(BJ)": -54.5, "r²SCAN-D4": -41.6}, {"member": "MoO2F2 + Si2H6 → MoO(SiH3O)(SiH3)F2", "note": "Its own record has doubts.", "ωB97M-V": -70.7, "PW6B95-D3(BJ)": -65.1, "PBE0-D3(BJ)": -55.7, "r²SCAN-D4": -52.7}, {"member": "MoO2I2 + Si2H6 → MoO(SiH3O)(SiH3)I2", "note": "Its own record has doubts.", "ωB97M-V": -83.9, "PW6B95-D3(BJ)": -78.1, "PBE0-D3(BJ)": -69.5, "r²SCAN-D4": -48.7}, {"member": "MoOCl3 + Si2H6 → Mo(SiH3O)(SiH3)Cl3", "note": "Its own record has doubts.", "ωB97M-V": -64.5, "PW6B95-D3(BJ)": -60.2, "PBE0-D3(BJ)": -54.2, "r²SCAN-D4": -43.9}, {"member": "VOCl3 + Si2H6 → V(SiH3O)(SiH3)Cl3", "note": "Its own record has doubts.", "ωB97M-V": -47.0, "PW6B95-D3(BJ)": -37.2, "PBE0-D3(BJ)": -22.8, "r²SCAN-D4": -1.5}, {"member": "WO2Cl2 + Si2H6 → WO(SiH3O)(SiH3)Cl2", "note": "Its own record has doubts.", "ωB97M-V": -76.1, "PW6B95-D3(BJ)": -71.2, "PBE0-D3(BJ)": -64.5, "r²SCAN-D4": -56.5}, {"member": "WOF4 + Si2H6 → W(SiH3O)(SiH3)F4", "note": "Its own record has doubts.", "ωB97M-V": -0.9, "PW6B95-D3(BJ)": 2.4, "PBE0-D3(BJ)": 12.8, "r²SCAN-D4": 11.9}], "agreement": {"margin": 4.0, "all methods": {"on_each_member's_sign": {"agree": 7, "disagree": 0, "too_close_to_tell": 2}, "on_each_pair's_order": {"agree": 26, "disagree": 2, "too_close_to_tell": 8}}, "PW6B95-D3(BJ) against ωB97M-V": {"on_each_member's_sign": {"agree": 8, "disagree": 0, "too_close_to_tell": 1}, "on_each_pair's_order": {"agree": 32, "disagree": 0, "too_close_to_tell": 4}, "mean_difference": 6.78, "mean_absolute_difference_as_percent_of_the_mean_size": 11.1, "mean_absolute_difference_in_changes_between_members_as_percent_of_their_mean_size": 12.6}, "PBE0-D3(BJ) against ωB97M-V": {"on_each_member's_sign": {"agree": 8, "disagree": 0, "too_close_to_tell": 1}, "on_each_pair's_order": {"agree": 32, "disagree": 0, "too_close_to_tell": 4}, "mean_difference": 16.7, "mean_absolute_difference_as_percent_of_the_mean_size": 27.3, "mean_absolute_difference_in_changes_between_members_as_percent_of_their_mean_size": 25.9}, "r²SCAN-D4 against ωB97M-V": {"on_each_member's_sign": {"agree": 7, "disagree": 0, "too_close_to_tell": 2}, "on_each_pair's_order": {"agree": 27, "disagree": 2, "too_close_to_tell": 7}, "mean_difference": 27.9, "mean_absolute_difference_as_percent_of_the_mean_size": 45.6, "mean_absolute_difference_in_changes_between_members_as_percent_of_their_mean_size": 50.5}}}, {"quantity": "the enthalpy of the fastest path's highest saddle over the free reactants at 298 K, in kJ/mol", "methods_and_checks": ["Single points in def2-TZVPD in PySCF, on ωB97X-D3(BJ) structures (or in a few cases ωB97X-V's) that the learned potential OrbMol-v2 proposed, with harmonic thermal terms. Each is one reaction of free molecules in the gas, which was listed by rule, and the pair may react faster in another way. Against measurements on small molecules, ωB97M-V missed three of our five marks. Its reaction enthalpies are off by 7 kJ/mol on average (8%) in 27 cases with no transition metal, which passed, and by 20 (24%) in 14 with one, which missed. Its 16 rates of abstraction are off threefold on average, which passed. Its 12 other rates are off twentyfold, and their changes between like cases by 106%, which missed. The worst are its only two of transition metals: Ti(NMe2)4 with NH3 is ten million times too slow, for no known reason, and Fe(CO)4 with H2, which changes spin, 20,000 times too fast. Its 20 activation energies are off by 7 kJ/mol (42%), which missed. In that order CCSD(T), which lacks that Ti case, is off by 6%, 16%, elevenfold, eightfold and 21%. Four more cases have no calculated rate. Nearly all the rates are of silanes and germanes, and none is of Mo, W, Ru, Rh or Ir, nor of an exchange between centres, a silylation, an addition to an oxo or a transfer of O."], "members": [{"member": "MoO2Br2 + Si2H6 → MoO(SiH3O)(SiH3)Br2", "note": "Its own record has doubts.", "ωB97M-V": 132.3, "PW6B95-D3(BJ)": 118.2, "PBE0-D3(BJ)": 124.1, "r²SCAN-D4": 135.9}, {"member": "MoO2Cl2 + Si2H6 → MoO(SiH3O)(SiH3)Cl2", "note": "Its own record has doubts.", "ωB97M-V": 124.9, "PW6B95-D3(BJ)": 112.8, "PBE0-D3(BJ)": 117.0, "r²SCAN-D4": 126.0}, {"member": "MoO2F2 + Si2H6 → MoO(SiH3O)(SiH3)F2", "note": "Its own record has doubts.", "ωB97M-V": 111.3, "PW6B95-D3(BJ)": 100.3, "PBE0-D3(BJ)": 104.5, "r²SCAN-D4": 106.2}, {"member": "MoO2I2 + Si2H6 → MoO(SiH3O)(SiH3)I2", "note": "Its own record has doubts.", "ωB97M-V": 124.0, "PW6B95-D3(BJ)": 111.4, "PBE0-D3(BJ)": 116.7, "r²SCAN-D4": 133.0}, {"member": "MoOCl3 + Si2H6 → Mo(SiH3O)(SiH3)Cl3", "note": "Its own record has doubts.", "ωB97M-V": 68.6, "PW6B95-D3(BJ)": 62.4, "PBE0-D3(BJ)": 65.2, "r²SCAN-D4": 73.7}, {"member": "VOCl3 + Si2H6 → V(SiH3O)(SiH3)Cl3", "note": "Its own record has doubts.", "ωB97M-V": 110.7, "PW6B95-D3(BJ)": 97.8, "PBE0-D3(BJ)": 106.7, "r²SCAN-D4": 117.1}, {"member": "WO2Cl2 + Si2H6 → WO(SiH3O)(SiH3)Cl2", "note": "Its own record has doubts.", "ωB97M-V": 112.0, "PW6B95-D3(BJ)": 100.2, "PBE0-D3(BJ)": 103.7, "r²SCAN-D4": 112.1}, {"member": "WOF4 + Si2H6 → W(SiH3O)(SiH3)F4", "note": "Its own record has doubts.", "ωB97M-V": 157.5, "PW6B95-D3(BJ)": 146.3, "PBE0-D3(BJ)": 152.9, "r²SCAN-D4": 152.2}], "agreement": {"margin": 4.0, "all methods": {"on_each_member's_sign": {"agree": 8, "disagree": 0}, "on_each_pair's_order": {"agree": 23, "disagree": 0, "too_close_to_tell": 5}}, "PW6B95-D3(BJ) against ωB97M-V": {"on_each_member's_sign": {"agree": 8, "disagree": 0}, "on_each_pair's_order": {"agree": 24, "disagree": 0, "too_close_to_tell": 4}, "mean_difference": -11.5, "mean_absolute_difference_as_percent_of_the_mean_size": 9.8, "mean_absolute_difference_in_changes_between_members_as_percent_of_their_mean_size": 8.8}, "PBE0-D3(BJ) against ωB97M-V": {"on_each_member's_sign": {"agree": 8, "disagree": 0}, "on_each_pair's_order": {"agree": 24, "disagree": 0, "too_close_to_tell": 4}, "mean_difference": -6.31, "mean_absolute_difference_as_percent_of_the_mean_size": 5.4, "mean_absolute_difference_in_changes_between_members_as_percent_of_their_mean_size": 8.4}, "r²SCAN-D4 against ωB97M-V": {"on_each_member's_sign": {"agree": 8, "disagree": 0}, "on_each_pair's_order": {"agree": 23, "disagree": 0, "too_close_to_tell": 5}, "mean_difference": 1.86, "mean_absolute_difference_as_percent_of_the_mean_size": 3.8, "mean_absolute_difference_in_changes_between_members_as_percent_of_their_mean_size": 22.4}}}]}